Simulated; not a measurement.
{"formula": "RbNa(NH2)2", "space_group": "Pnma", "property": "phonon spectrum", "method": {"name": "harmonic phonons by finite displacements in r²SCAN+rVV10", "program": "The DFT code for the forces and phonopy 4.13 for the interpolation, with our own scripts for the force constants and sums", "known_error": "In our tests of r²SCAN on insulators without moments, the highest optical frequency at Γ, without any longitudinal shift, was typically 1.3% from the measured one (91 crystals) and the entropy at 298 K 1.2% (62), with nine in ten within about 6 and 4%, but one soft polar mode was 30% too low."}, "notes": ["The force constants are from frozen waves at 8 distinct wavevectors, on a superlattice that is at least 7 Å across.", "The LO–TO splitting is from Born charges and ε∞ found by perturbation theory with r²SCAN.", "The sums over the modes are given whether or not the crystal survives to each temperature, and leave out anharmonicity and thermal expansion.", "An instability between the calculated wavevectors could be missed, as could a weak one to a uniform strain.", "The Debye temperature is that of a Debye spectrum with the same mean frequency, and can lie far from the usual one, which rests on the sound waves.", "The dispersion's lines are in the reciprocal axes of the conventional cell, and run from Γ up to the wave that doubles the primitive cell. A point with * is interpolated, which is least sure for the lowest branches, and can make a real mode imaginary. At ζ = 0 the longitudinal modes have their shift for that direction. On a superlattice under 10 Å across, a low mode with * can be off by half or more, as one was in our test of HfVGe. Only the lowest and the highest modes are listed, and … stands for the rest.", "Wavevectors q are in the reciprocal axes of the conventional cell.", "The remaining notes are on the crystal's structure and ground state.", "The gap in r²SCAN+rVV10 is typically 20 to 30% too narrow, by our tests."], "caution": "Some of these results are doubtful; see the notes after them.", "structure": {"cell": {"a": 7.521, "b": 3.98, "c": 12.694}, "sites": [["Rb", "4c", 0.1542, 0.25, 0.2292], ["Na", "4c", 0.3541, 0.25, 0.4998], ["N", "4c", 0.1081, 0.25, 0.6244], ["N", "4c", 0.1197, 0.25, 0.8929], ["H", "4c", 0.1056, 0.25, 0.8126], ["H", "4c", 0.2555, 0.25, 0.9008], ["H", "8d", 0.0467, 0.0519, 0.5874]], "relaxed_in": "r²SCAN+rVV10", "starting_structure": "a guess, made by putting other elements into another crystal's structure, and relaxing or resizing it with learned potentials"}, "values": {"has_imaginary_modes": false, "highest_frequency_cm-1": 3413, "optical_frequencies_at_gamma_cm-1": [41, 41, 49, 53, 61, 62, 62, 63, 63, 65, 84, 93, 97, 104, 108, 108, 112, 114, 117, 129, 131, 136, 153, 158, 164, 174, 186, 211, 214, 219, 223, 234, 239, 250, 252, 254, 263, 264, 265, 266, 269, 269, 276, 280, 292, 292, 293, 309, 338, 354, 365, 396, 396, 472, 487, 515, 523, 542, 548, 558, 584, 584, 590, 601, 603, 694, 694, 699, 701, 1558, 1559, 1562, 1566, 1596, 1597, 1607, 1611, 3328, 3329, 3329, 3330, 3336, 3337, 3341, 3342, 3398, 3398, 3401, 3402, 3402, 3403, 3409, 3409], "frequencies_at_zone_boundary_cm-1": {"q = (0, 0, 1/2)": [26, 26, 27, 27, 44, 44, 52, 52, 61, 61, 63, 63, 77, 77, 93, 93, 107, 107, 116, 116, 119, 119, 130, 130, 147, 147, 157, 157, 192, 192, 214, 214, 222, 222, 238, 238, 252, 252, 259, 259, 264, 264, 270, 270, 273, 273, 287, 287, 292, 292, 335, 335, 360, 360, 398, 398, 478, 478, 524, 524, 550, 550, 584, 584, 585, 585, 602, 602, 694, 694, 700, 700, 1558, 1558, 1564, 1564, 1596, 1596, 1610, 1610, 3329, 3329, 3330, 3330, 3337, 3337, 3341, 3341, 3399, 3399, 3402, 3402, 3402, 3402, 3408, 3408], "q = (1/2, 0, 0)": [32, 32, 43, 43, 47, 47, 58, 58, 62, 62, 73, 73, 76, 76, 103, 103, 110, 110, 111, 111, 111, 111, 132, 132, 144, 144, 177, 177, 190, 190, 204, 204, 214, 214, 226, 226, 251, 251, 252, 252, 266, 266, 270, 270, 283, 283, 288, 288, 313, 313, 329, 329, 366, 366, 397, 397, 487, 487, 508, 508, 545, 545, 575, 575, 588, 588, 593, 593, 694, 694, 700, 700, 1560, 1560, 1563, 1563, 1599, 1599, 1607, 1607, 3329, 3329, 3330, 3330, 3337, 3337, 3342, 3342, 3399, 3399, 3400, 3400, 3403, 3403, 3409, 3409], "q = (1/2, 0, 1/2)": [34, 34, 41, 41, 46, 46, 57, 57, 63, 63, 74, 74, 81, 81, 101, 101, 108, 108, 112, 112, 114, 114, 132, 132, 139, 139, 176, 176, 195, 195, 203, 203, 215, 215, 227, 227, 248, 248, 252, 252, 269, 269, 269, 269, 285, 285, 288, 288, 309, 309, 331, 331, 366, 366, 397, 397, 488, 488, 505, 505, 558, 558, 562, 562, 588, 588, 593, 593, 695, 695, 699, 699, 1560, 1560, 1563, 1563, 1600, 1600, 1607, 1607, 3329, 3329, 3329, 3329, 3337, 3337, 3342, 3342, 3399, 3399, 3400, 3400, 3402, 3402, 3409, 3409], "q = (0, 1/2, 1/2)": [56, 56, 56, 56, 62, 62, 71, 71, 75, 75, 89, 89, 95, 95, 99, 99, 142, 142, 142, 142, 151, 151, 163, 163, 169, 169, 182, 182, 188, 188, 193, 193, 219, 219, 225, 225, 272, 272, 272, 272, 288, 288, 290, 290, 296, 296, 296, 296, 322, 322, 340, 340, 459, 459, 464, 464, 477, 477, 489, 489, 523, 523, 534, 534, 635, 635, 661, 661, 717, 717, 749, 749, 1519, 1519, 1522, 1522, 1595, 1595, 1600, 1600, 3327, 3327, 3328, 3328, 3336, 3336, 3336, 3336, 3398, 3398, 3401, 3401, 3412, 3412, 3412, 3412], "q = (0, 1/2, 0)": [56, 56, 56, 56, 62, 62, 71, 71, 76, 76, 89, 89, 97, 97, 98, 98, 137, 137, 148, 148, 149, 149, 163, 163, 171, 171, 181, 181, 187, 187, 194, 194, 219, 219, 225, 225, 272, 272, 272, 272, 288, 288, 290, 290, 295, 295, 296, 296, 321, 321, 340, 340, 458, 458, 465, 465, 478, 478, 489, 489, 525, 525, 533, 533, 634, 634, 662, 662, 717, 717, 749, 749, 1519, 1519, 1522, 1522, 1595, 1595, 1599, 1599, 3328, 3328, 3328, 3328, 3336, 3336, 3336, 3336, 3398, 3398, 3400, 3400, 3412, 3412, 3413, 3413], "q = (1/2, 1/2, 1/2)": [58, 58, 58, 58, 65, 65, 65, 65, 82, 82, 82, 82, 119, 119, 119, 119, 146, 146, 146, 146, 156, 156, 156, 156, 169, 169, 169, 169, 186, 186, 186, 186, 218, 218, 218, 218, 270, 270, 270, 270, 291, 291, 291, 291, 299, 299, 299, 299, 331, 331, 331, 331, 463, 463, 463, 463, 488, 488, 488, 488, 529, 529, 529, 529, 637, 637, 637, 637, 735, 735, 735, 735, 1520, 1520, 1520, 1520, 1597, 1597, 1597, 1597, 3328, 3328, 3328, 3328, 3336, 3336, 3336, 3336, 3399, 3399, 3399, 3399, 3412, 3412, 3412, 3412], "q = (1/2, 1/2, 0)": [59, 59, 59, 59, 65, 65, 65, 65, 82, 82, 82, 82, 119, 119, 119, 119, 144, 144, 144, 144, 158, 158, 158, 158, 169, 169, 169, 169, 186, 186, 186, 186, 218, 218, 218, 218, 270, 270, 270, 270, 291, 291, 291, 291, 299, 299, 299, 299, 331, 331, 331, 331, 463, 463, 463, 463, 491, 491, 491, 491, 528, 528, 528, 528, 637, 637, 637, 637, 735, 735, 735, 735, 1520, 1520, 1520, 1520, 1597, 1597, 1597, 1597, 3328, 3328, 3328, 3328, 3336, 3336, 3336, 3336, 3399, 3399, 3399, 3399, 3412, 3412, 3412, 3412]}, "dispersion_cm-1": {"(ζ, 0, 0)": {"ζ = 0": [0, 0, 0, 41, 41, 49, 53, 61, 62, 62, 63, 63, 65, 89, 93, 97, 108, "…", 3402, 3402, 3403, 3409, 3409], "ζ = 1/4*": [17, 23, 43, 43, 44, 51, 52, 58, 60, 62, 62, 63, 77, 88, 96, "…", 3401, 3402, 3403, 3409, 3409], "ζ = 1/2": [32, 32, 43, 43, 47, 47, 58, 58, 62, 62, 73, 73, 77, 77, 103, 103, 110, 110, 111, 111, 111, 111, 132, 132, 144, 144, 177, 177, 190, 190, "…", 3342, 3342, 3399, 3399, 3400, 3400, 3403, 3403, 3409, 3409]}, "(0, ζ, 0)": {"ζ = 0": [0, 0, 0, 41, 41, 49, 53, 61, 62, 62, 63, 63, 65, 84, 93, 97, 104, "…", 3402, 3403, 3404, 3409, 3409], "ζ = 1/4*": [33, 46, 47, 55, 56, 60, 63, 66, 66, 72, 75, 84, 86, 86, 111, "…", 3401, 3407, 3408, 3411, 3411], "ζ = 1/2": [56, 56, 56, 56, 62, 62, 71, 71, 76, 76, 89, 89, 97, 97, 98, 98, 137, 137, 148, 148, 149, 149, 163, 163, 171, 171, 181, 181, 187, 187, "…", 3336, 3336, 3398, 3398, 3400, 3400, 3412, 3412, 3413, 3413]}, "(0, 0, ζ)": {"ζ = 0": [0, 0, 0, 41, 41, 49, 53, 62, 62, 63, 63, 65, 65, 84, 93, 97, 104, "…", 3402, 3402, 3403, 3409, 3409], "ζ = 1/4*": [14, 14, 23, 36, 37, 51, 53, 59, 61, 62, 62, 63, 71, 82, 93, "…", 3402, 3402, 3403, 3409, 3409], "ζ = 1/2": [26, 26, 27, 27, 44, 44, 52, 52, 61, 61, 63, 63, 77, 77, 93, 93, 107, 107, 116, 116, 119, 119, 130, 130, 147, 147, 157, 157, 192, 192, "…", 3341, 3341, 3399, 3399, 3402, 3402, 3402, 3402, 3408, 3408]}}, "density_of_states": {"bin_width_cm-1": 200, "percent_of_modes": [33, 23, 12, 8, 0, 0, 0, 7, 2, 0, 0, 0, 0, 0, 0, 0, 11, 6]}, "mean_frequency_cm-1": 904, "mean_frequency_by_element_cm-1": {"Rb": 72, "Na": 199, "N": 377, "H": 1552}, "debye_temperature_of_the_mean_frequency_K": 1734, "widest_gap_cm-1": 1715, "branch_groups": [{"branches": 52, "range_cm-1": [0, 343], "kinetic_energy_percent": {"N": 42, "Rb": 23, "Na": 23, "H": 12}}, {"branches": 16, "range_cm-1": [354, 662], "kinetic_energy_percent": {"H": 95}}, {"branches": 4, "range_cm-1": [694, 749], "kinetic_energy_percent": {"H": 98}}, {"branches": 4, "range_cm-1": [1519, 1567], "kinetic_energy_percent": {"H": 92}}, {"branches": 4, "range_cm-1": [1595, 1612], "kinetic_energy_percent": {"H": 93}}, {"branches": 8, "range_cm-1": [3327, 3342], "kinetic_energy_percent": {"H": 95}}, {"branches": 8, "range_cm-1": [3398, 3413], "kinetic_energy_percent": {"H": 92}}], "zero_point_energy_meV_per_atom": 168.1, "vibrational_free_energy_meV_per_atom": {"50 K": 168, "100 K": 165, "200 K": 154, "298 K": 137, "600 K": 54, "1000 K": -101}, "vibrational_entropy_J_per_K_mol_atoms": {"50 K": 2.4, "100 K": 6.7, "200 K": 14.2, "298 K": 20.0, "600 K": 32.0, "1000 K": 41.9}, "isochoric_heat_capacity_J_per_K_mol_atoms": {"50 K": 4.1, "100 K": 8.4, "200 K": 13.2, "298 K": 15.6, "600 K": 18.5, "1000 K": 20.5}, "isochoric_specific_heat_at_298_K_J_per_g_K": 0.886, "mean_on_site_force_constant_N_per_m": {"Rb": 34, "Na": 65, "N": 479, "H": 242}, "rms_displacement_along_one_axis_at_298_K_Å": {"Rb": 0.159, "Na": 0.144, "N": 0.159, "H": 0.229}, "rms_displacement_along_one_axis_at_0_K_Å": {"Rb": 0.056, "Na": 0.069, "N": 0.082, "H": 0.163}, "rms_displacement_by_axis_at_298_K_Å": {"Rb": {"a": 0.155, "b": 0.153, "c": 0.168}, "Na": {"a": 0.15, "b": 0.147, "c": 0.136}, "N": {"a": 0.153, "b": 0.174, "c": 0.149}, "H": {"a": 0.225, "b": 0.236, "c": 0.226}}}, "ground_state": {"method": "r²SCAN+rVV10", "program": "dft", "energy_above_hull_meV_per_atom": 0, "magnetic_order": "none"}, "notes_on_the_results": {"notes": ["The optical frequencies at Γ are without the shift of the longitudinal modes, which takes none above the highest.", "The zone's boundary is listed only where a wave doubles the cell. The softest mode there has 65% of its kinetic energy on Rb, 19% on N and 13% on Na, and moves the atoms mostly along b.", "The displacements are rough, since they rest on long waves that slide layers, chains or molecules past one another."]}, "run_times": {"this_property": ["r²SCAN+rVV10 single point, 124 runs: from 6 s (32 atoms, 48 k-points) to 59 s (64 atoms, 24 k-points) on 16 vCPUs, summing to 51 min.", "r²SCAN DFPT permittivity and Born charges with their ground state (32 atoms, 48 k-points, further k-points of its own for the field's response): 20 s on 16 vCPUs (AMD EPYC).", "phonopy, phonon spectrum and thermal properties from given force constants (32 atoms): 8 s on 4 vCPUs (AMD EPYC).", "phonopy, phonon density of states from given force constants (32 atoms): 3 s on 4 vCPUs (AMD EPYC).", "phonopy, phonon dispersion from given force constants (32 atoms): 2 s on 4 vCPUs (AMD EPYC).", "Together these used 14 vCPU-hours."]}}